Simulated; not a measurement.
{"material": "Pnma CaTiO₃(010) on R-3m LiCoO₂(10-14)", "family": "junctions of semiconductors and insulators", "design": {"substrate": "LiCoO2", "film": "CaTiO3", "fit": 1}, "method": "One abrupt interface between two stoichiometric slabs in vacuum, at 0 K, with the film strained to the substrate. Indices are on the axes of each space group's standard setting. Each crystal was relaxed beforehand in r²SCAN+rVV10 in VASP. The learned potential PET-MAD ranked its faces and endings, and with D3 chose the arrangement, and but for magnetic metals and some other magnets set the film's thinning and inner displacements and each slab's far face, which DFT holds as they are. r²SCAN+rVV10 in our DFT code (PAW, 480 eV, dipole correction) relaxed up to 6 Å on each side of the interface, and the same atoms of each slab alone, for up to three pairs of endings. The values are those of the pair with the highest work of separation less the cost of its two cuts, which is the potential's less what the bare slabs gain in DFT. Band edges are those of the unstrained bulk crystals in HSE06, plus any spin–orbit shift from r²SCAN in VASP, lined up by the atoms' potentials in each slab's middle, and followed to the interface along any field there.", "check_against_measurements": {"summary": "The valence offsets were compared with published measurements on 103 pairs, whatever face was measured, and the conduction offsets on 40, many of them derived from measured gaps. They were 0.91 and 0.93 eV off (root mean square). Half of the valence offsets were within 0.38 eV, but 19 missed by over 1 eV, and the worst by 3.9 eV. Sorted afterwards, those with a face that is said to be made neutral by a partly filled plane, or with a warning of a field, did no better than predicting no change, and those with a gap of over 6 eV were about 1.2 eV off. The work and the dipole are unchecked. About a fifth of the library was added after this comparison: most of its magnets, ordered alloys and semimetals, every crystal of over 24 atoms, and those with Pr, Nd or a noble gas.", "properties": {"valence offset": {"bar": "missed, with a mean error in a change of 0.92 eV, against a bar of 0.35 and 1.76 for predicting no change", "least_change_taken_as_resolved": "0.95 eV"}, "conduction offset": {"bar": "missed, with a mean error in a change of 0.70 eV, against a bar of 0.35 and 1.42 for predicting no change", "least_change_taken_as_resolved": "0.95 eV"}}}, "known_limit": "Our DFT code often warns that a k-mesh, which is shifted off Γ, lacks the crystal's symmetry. For 107 bulk crystals with that warning, the HSE06 gaps were within 0.1 eV of VASP's. Its effect on the slabs is untested.", "warnings": ["LiCoO₂ is taken to have no magnetic order, and so has no spin here, whether or not r²SCAN would give it a moment.", "Nothing tests how far the two crystals would react in time, or whether this interface could be grown. Other faces, endings or oxygen contents can give very different values."], "substrate": {"formula": "LiCoO2", "space_group": "R-3m", "lattice_lengths_A": [2.803, 2.803, 13.86], "face": "(10-14)", "cells_in_the_ending": 1, "outer_planes_before_relaxing": "LiCoO₂, LiCoO₂ at 2.1 Å", "on_the_relaxed_bare_face": "each element's outermost atom lies at a depth of 0.0 Å for O, 0.0 Å for Li and 0.1 Å for Co", "hse06_gap_eV": 4.25, "r2scan_rvv10_gap_without_spin_orbit_coupling_eV": 1.92, "spin_orbit_coupling_included": false, "bare_ionisation_energy_eV": 6.38, "bare_electron_affinity_eV": 2.13}, "film": {"formula": "CaTiO3", "space_group": "Pnma", "lattice_lengths_A": [5.444, 7.62, 5.363], "face": "(010)", "cells_in_the_ending": 1, "outer_planes_before_relaxing": "O₂, Ti₂ at 0.3 Å, O₂ at 0.6 Å, Ca₂O₂ at 2.2 Å", "on_the_relaxed_bare_face": "each element's outermost atom lies at a depth of 0.0 Å for O, 0.3 Å for Ti and 1.9 Å for Ca", "note": "The lattice lengths are the unstrained crystal's, and the bare levels the strained film's.", "hse06_gap_eV": 3.93, "r2scan_rvv10_gap_without_spin_orbit_coupling_eV": 2.82, "spin_orbit_coupling_included": false, "bare_ionisation_energy_eV": 7.41, "bare_electron_affinity_eV": 3.48}, "fit": "1 cell of CaTiO₃(010) on 2 of LiCoO₂(10-14), with [001] along [1-210], in 31.6 Å² and 122 atoms; the film is strained by +4.5% and +3.6% in the plane and −2.0% along its normal", "values": {"valence_offset_eV": -0.84, "conduction_offset_eV": -1.17, "work_of_separation_J_per_m2": 2.41, "shortest_distance_across_A": 1.89, "interface_dipole_eV": 0.18, "alignment": "staggered (type II), with the lower conduction edge in CaTiO₃ and the higher valence edge in LiCoO₂"}, "standard_errors": {}, "definitions": {"valence_offset_eV": "The film's valence edge less the substrate's.", "conduction_offset_eV": "The film's conduction edge less the substrate's.", "work_of_separation_J_per_m2": "The energy to part the interface into two relaxed slabs, with the film still strained.", "shortest_distance_across_A": "The shortest distance between an atom of the substrate and one of the film.", "interface_dipole_eV": "How far joining raises the film's levels against the substrate's, from where a common vacuum level puts them."}, "search": ["the learned potential PET-MAD, with D3's dispersion, relaxed 32 placings of 2 pairs of endings, and has a work of separation of 2.48 J/m² for this one", "LiCoO₂ ends, before relaxing and in one cell of its face, in LiCoO₂, LiCoO₂ at 2.1 Å", "CaTiO₃ ends, before relaxing and in one cell of its face, in O₂, Ti₂ at 0.3 Å, O₂ at 0.6 Å, Ca₂O₂ at 2.2 Å"], "other_endings": ["in the same DFT with CaTiO₃ ending in Ca₂O₂, O₂ at 1.6 Å, Ti₂ at 1.9 Å, O₂ at 2.2 Å, which ranks 1.35 J/m² behind: valence offset −0.31 eV, conduction offset −0.63 eV, dipole −1.14 eV and work of separation 1.07 J/m², with a bare ionisation energy of 5.55 eV for CaTiO₃ and O–Li nearest across (its joined cell's furthest atom, of Li, moved 0.42 Å)"], "bonding": "shortest distance across 1.89 Å (O–Co, the film's atom first); contacts within 1.17 times their covalent radii and 0.7 Å of both atoms' shortest: O–Co 6.3 per nm² at 1.89–2.01 Å, Ti–O 6.3 per nm² at 2.00–2.08 Å, O–Li 3.2 per nm² at 2.04 Å", "structure": {"cell_A": [[5.606, 0.0, 0.0], [0.0, 5.641, 0.0], [0.0, 0.0, 48.0]], "symbols": "O Li Co O O Li Co O O Li Co O O Li Co O O Li Co O O Li Co O O Li Co O O Li Co O O Li Co O O Li Co O O Li Co O O Li Co O O Li Co O O Li Co O O Li Co O O Li Co O O Li Co O O Li Co O Ca Ca O O O O Ti Ti O O Ca Ca O O O O Ti Ti O O Ca Ca O O O O Ti Ti O O Ca Ca O O O O Ti Ti O O Ca Ca O O O O Ti Ti O O", "substrate_atoms": 72, "positions_from_the_learned_potential_A": [[1.4, 1.71, 6.66], [0.0, 0.21, 6.65], [0.0, 2.95, 6.76], [1.4, 4.27, 6.77], [0.0, 3.08, 8.59], [1.4, 1.5, 8.66], [1.4, 4.37, 8.69], [2.8, 0.01, 8.79], [1.4, 4.44, 10.62], [0.0, 2.92, 10.7], [0.0, 0.1, 10.7], [1.4, 1.4, 10.77], [0.0, 0.2, 12.61], [1.4, 4.32, 12.68], [1.4, 1.5, 12.68], [2.8, 2.8, 12.76], [1.4, 1.59, 14.6], [0.0, 0.07, 14.67], [0.0, 2.89, 14.67], [1.4, 4.19, 14.75], [0.0, 2.98, 16.58], [1.4, 1.46, 16.66], [1.4, 4.28, 16.66], [2.8, 5.58, 16.74], [1.4, 4.37, 18.57], [0.0, 2.84, 18.66], [0.0, 0.03, 18.65], [1.4, 1.32, 18.72], [0.0, 0.11, 20.55], [1.4, 4.22, 20.65], [1.4, 1.4, 20.65], [2.8, 2.69, 20.77], [1.4, 1.48, 22.53], [5.55, 5.52, 22.61], [5.61, 2.79, 22.64], [1.41, 4.09, 22.72], [4.21, 1.71, 6.66], [2.8, 0.21, 6.65], [2.8, 2.95, 6.76], [4.21, 4.27, 6.77], [2.8, 3.08, 8.59], [4.2, 1.5, 8.66], [4.2, 4.37, 8.69], [0.0, 0.01, 8.79], [4.2, 4.44, 10.62], [2.8, 2.92, 10.7], [2.8, 0.1, 10.7], [4.2, 1.4, 10.77], [2.8, 0.2, 12.61], [4.2, 4.32, 12.68], [4.2, 1.5, 12.68], [5.61, 2.8, 12.76], [4.2, 1.59, 14.6], [2.8, 0.07, 14.67], [2.8, 2.89, 14.67], [4.2, 4.19, 14.75], [2.8, 2.98, 16.58], [4.2, 1.46, 16.66], [4.2, 4.28, 16.66], [5.61, 5.58, 16.74], [4.21, 4.37, 18.57], [2.79, 2.84, 18.65], [2.8, 0.02, 18.65], [4.2, 1.33, 18.76], [2.8, 0.11, 20.55], [4.2, 4.2, 20.66], [4.2, 1.4, 20.65], [0.01, 2.69, 20.73], [4.2, 1.47, 22.6], [2.86, 5.52, 22.59], [2.81, 2.79, 22.68], [4.2, 4.06, 22.58], [4.34, 3.85, 41.09], [1.25, 1.04, 41.1], [4.64, 1.58, 41.35], [0.96, 4.4, 41.35], [2.55, 2.58, 39.85], [3.05, 5.4, 39.85], [1.39, 4.05, 39.57], [4.19, 1.23, 39.58], [0.18, 0.25, 39.21], [5.42, 3.07, 39.21], [4.17, 4.42, 37.6], [1.33, 1.63, 37.61], [3.76, 1.29, 37.65], [1.86, 4.09, 37.64], [5.41, 3.05, 36.11], [0.25, 0.16, 36.11], [4.04, 1.38, 35.76], [1.24, 4.26, 35.84], [3.03, 5.44, 35.48], [2.63, 2.55, 35.49], [4.14, 3.99, 33.95], [1.38, 1.2, 33.95], [4.65, 1.51, 33.94], [0.96, 4.29, 33.94], [2.61, 2.55, 32.37], [2.96, 5.37, 32.37], [1.43, 4.35, 32.06], [4.19, 1.53, 32.05], [0.23, 0.16, 31.76], [5.34, 2.97, 31.74], [4.21, 4.48, 30.22], [1.34, 1.68, 30.22], [3.76, 1.22, 30.2], [1.85, 4.05, 30.2], [5.3, 2.97, 28.67], [0.29, 0.16, 28.57], [4.13, 1.59, 28.39], [1.48, 4.4, 28.36], [3.04, 5.31, 28.06], [2.56, 2.5, 28.12], [4.27, 4.28, 26.32], [1.34, 1.57, 26.33], [4.51, 1.46, 26.49], [1.07, 4.02, 26.51], [2.82, 2.78, 24.68], [2.78, 5.63, 24.87], [1.38, 4.4, 24.7], [4.23, 1.46, 24.69], [5.6, 5.6, 24.64], [0.0, 2.76, 24.53]], "relaxed_positions_A": [[1.4, 1.71, 6.66], [0.0, 0.21, 6.65], [0.0, 2.95, 6.76], [1.4, 4.27, 6.77], [0.0, 3.08, 8.59], [1.4, 1.5, 8.66], [1.4, 4.37, 8.69], [2.8, 0.01, 8.79], [1.4, 4.44, 10.62], [0.0, 2.92, 10.7], [0.0, 0.1, 10.7], [1.4, 1.4, 10.77], [0.0, 0.2, 12.61], [1.4, 4.32, 12.68], [1.4, 1.5, 12.68], [2.8, 2.8, 12.76], [1.4, 1.59, 14.6], [0.0, 0.07, 14.67], [0.0, 2.89, 14.67], [1.4, 4.19, 14.75], [0.0, 2.98, 16.58], [1.4, 1.46, 16.66], [1.4, 4.28, 16.66], [2.8, 5.58, 16.74], [1.4, 4.38, 18.57], [0.01, 2.85, 18.65], [0.0, 0.03, 18.65], [1.4, 1.33, 18.72], [0.0, 0.12, 20.55], [1.4, 4.23, 20.64], [1.4, 1.42, 20.65], [2.8, 2.7, 20.76], [1.4, 1.5, 22.52], [5.56, 5.54, 22.6], [5.6, 2.81, 22.63], [1.41, 4.1, 22.72], [4.21, 1.71, 6.66], [2.8, 0.21, 6.65], [2.8, 2.95, 6.76], [4.21, 4.27, 6.77], [2.8, 3.08, 8.59], [4.2, 1.5, 8.66], [4.2, 4.37, 8.69], [0.0, 0.01, 8.79], [4.2, 4.44, 10.62], [2.8, 2.92, 10.7], [2.8, 0.1, 10.7], [4.2, 1.4, 10.77], [2.8, 0.2, 12.61], [4.2, 4.32, 12.68], [4.2, 1.5, 12.68], [5.61, 2.8, 12.76], [4.2, 1.59, 14.6], [2.8, 0.07, 14.67], [2.8, 2.89, 14.67], [4.2, 4.19, 14.75], [2.8, 2.98, 16.58], [4.2, 1.46, 16.66], [4.2, 4.28, 16.66], [5.61, 5.58, 16.74], [4.2, 4.37, 18.57], [2.8, 2.85, 18.65], [2.8, 0.03, 18.65], [4.2, 1.33, 18.75], [2.8, 0.12, 20.55], [4.2, 4.22, 20.65], [4.2, 1.41, 20.64], [0.0, 2.7, 20.72], [4.2, 1.47, 22.61], [2.85, 5.54, 22.58], [2.81, 2.8, 22.67], [4.2, 4.07, 22.58], [4.34, 3.86, 41.1], [1.26, 1.04, 41.1], [4.64, 1.58, 41.35], [0.96, 4.4, 41.35], [2.55, 2.58, 39.86], [3.05, 5.4, 39.85], [1.4, 4.06, 39.58], [4.2, 1.23, 39.58], [0.18, 0.25, 39.22], [5.43, 3.07, 39.21], [4.17, 4.42, 37.6], [1.34, 1.64, 37.61], [3.76, 1.29, 37.66], [1.87, 4.09, 37.65], [5.42, 3.05, 36.12], [0.25, 0.17, 36.12], [4.04, 1.38, 35.76], [1.24, 4.27, 35.84], [3.03, 5.44, 35.49], [2.64, 2.56, 35.49], [4.14, 4.0, 33.96], [1.39, 1.2, 33.95], [4.65, 1.52, 33.94], [0.96, 4.3, 33.94], [2.61, 2.55, 32.37], [2.96, 5.37, 32.38], [1.44, 4.35, 32.06], [4.19, 1.53, 32.05], [0.23, 0.16, 31.77], [5.34, 2.97, 31.75], [4.21, 4.49, 30.22], [1.34, 1.68, 30.22], [3.76, 1.23, 30.21], [1.86, 4.06, 30.21], [5.3, 2.98, 28.69], [0.3, 0.16, 28.58], [4.13, 1.6, 28.39], [1.48, 4.41, 28.36], [3.05, 5.31, 28.05], [2.55, 2.49, 28.12], [4.28, 4.28, 26.3], [1.35, 1.59, 26.31], [4.52, 1.5, 26.49], [1.07, 4.02, 26.51], [2.82, 2.8, 24.68], [2.78, 5.64, 24.88], [1.39, 4.4, 24.7], [4.23, 1.47, 24.68], [5.6, 5.62, 24.65], [0.0, 2.78, 24.52]], "largest_force_eV_per_A": 0.011}, "notes_on_the_results": {"warnings": ["In the slab of CaTiO₃, the elements' potentials have shifted from the bulk's by amounts that differ by 0.36 eV, and their mean places its edges."]}, "run_times": ["structure search with the learned potential PET-MAD and D3 (122 atoms): 347 s on 16 vCPUs (AMD EPYC).", "r²SCAN+rVV10 potentials and edges of a bulk crystal in our DFT code, 2 runs (4 to 20 atoms): 6 to 10 s each on 16 vCPUs (AMD EPYC).", "HSE06 band edges of a bulk crystal in our DFT code (4 atoms): 6 s on 16 vCPUs (AMD EPYC).", "HSE06 band edges of a bulk crystal in our DFT code (20 atoms): 12 s on 60 vCPUs (AMD EPYC).", "r²SCAN+rVV10 relaxation of a slab in our DFT code, 5 runs (50 to 122 atoms): 45 to 814 s each on 16 vCPUs (AMD EPYC, Intel Xeon).", "r²SCAN+rVV10 single point of a slab in our DFT code, 5 runs (50 to 122 atoms): 23 to 192 s each on 16 vCPUs (Intel Xeon)."]}